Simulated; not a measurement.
{"series": "Adsorption of compounds of Ti on Mo(110), with half a layer of O in threefold hollows (2×1)", "what_changes": "the ligands", "about": "These values are gathered from the members' own records, and the series may have further members that aren't given here. A pair of members is compared in the methods that have both. The methods disagree on it if two put it in opposite orders, each by more than any stated margin, and it's otherwise too close to tell if one is within that margin. Signs are counted likewise. A percentage is null where the mean size is within the margin. Agreement between methods doesn't show that they're right.", "quantities": [{"quantity": "adsorption energy, in eV", "methods_and_checks": ["Plane-wave PAW DFT, with one adsorbate in a periodic slab's cell. A learned potential proposed the poses, r²SCAN+rVV10 relaxed the best, and the other functionals took its lowest structure, which they relaxed again on metals and left as it was elsewhere, so another form may be lower in them. Each value is for the lowest structure found in which the adsorbate stays whole, counted from the clean slab and the free adsorbate, and is negative for binding. A member that reacted in every start, or in effect in its lowest structure, is missing. Reactions weren't searched for and no barrier was calculated, so a member with no remark on a lower product may be only metastable too. Members can also differ in their cell, as each one's coverage shows, and unlike surfaces in their slab's thickness and in how fully they're ended."], "members": [{"member": "TiCl4", "note": "0.9 per nm²; Ti bonded to the surface's O at 2.02 Å, with 1 Ti–Cl bond much stretched; the search also met a lower product of a reaction, at -3.24 eV in r²SCAN+rVV10; its class is unchecked against measurements; its own record has a doubt", "r²SCAN+rVV10": -2.1, "rev-vdW-DF2": -1.75, "vdW-DF2": -1.15}, {"member": "Ti(NMe2)4", "note": "0.9 per nm²; Ti bonded to the surface's O at 2.07 Å; the search also met a lower product of a reaction, at -3.03 eV in r²SCAN+rVV10; its class is unchecked against measurements", "r²SCAN+rVV10": -2.24, "rev-vdW-DF2": -1.72, "vdW-DF2": -1.12}, {"member": "Ti(OiPr)4", "note": "0.6 per nm²; Ti bonded to the surface's O at 2.08 Å; the search also met a lower product of a reaction, at -3.82 eV in r²SCAN+rVV10; its class is unchecked against measurements", "r²SCAN+rVV10": -2.62, "rev-vdW-DF2": -2.14, "vdW-DF2": -1.65}], "agreement": {"margin": 0.05, "all methods": {"on_each_member's_sign": {"agree": 3, "disagree": 0}, "on_each_pair's_order": {"agree": 2, "disagree": 0, "too_close_to_tell": 1}}, "rev-vdW-DF2 against r²SCAN+rVV10": {"on_each_member's_sign": {"agree": 3, "disagree": 0}, "on_each_pair's_order": {"agree": 2, "disagree": 0, "too_close_to_tell": 1}, "mean_difference": 0.45, "mean_absolute_difference_as_percent_of_the_mean_size": 19.4, "mean_absolute_difference_in_changes_between_members_as_percent_of_their_mean_size": 32.7}, "vdW-DF2 against r²SCAN+rVV10": {"on_each_member's_sign": {"agree": 3, "disagree": 0}, "on_each_pair's_order": {"agree": 2, "disagree": 0, "too_close_to_tell": 1}, "mean_difference": 1.01, "mean_absolute_difference_as_percent_of_the_mean_size": 43.7, "mean_absolute_difference_in_changes_between_members_as_percent_of_their_mean_size": 32.7}}}]}